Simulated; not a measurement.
{"film": "amorphous In–Sn–Zn oxide (In:Sn:Zn = 1:1:1)", "defect": "an oxygen vacancy", "series": "Oxygen vacancies in amorphous In–Sn–Zn oxide (In:Sn:Zn = 1:1:1), from site to site", "method": "Plane-wave PAW DFT in our DFT code, at the one k-point (¼, ¼, ¼) and at the film's own fixed lattice. r²SCAN found the structures, with the middle of a smooth cutoff at 330 eV in the searches and then at 540 eV. HSE06, DD-PBE0 and HISS are single points at those structures, at 510 eV. DD-PBE0 has 1/ε∞ = 0.256 of exact exchange, by the film's calculated ε∞, and HISS is a double range-separated hybrid. An even number of electrons was relaxed without spin, and then tested for a lower magnetic state in r²SCAN, but in the hybrids only at saddles with a narrow gap. \"HSE06, relaxed\" is no single point, but has each structure converged again in HSE06. At each charge DFT relaxed starting structures about the site, and for a full shell that stayed there a learned potential proposed more. The lowest form at the site was taken, which needn't be the lowest in the cell. Where hops were searched, it then settled, step by step, into any lower minimum that it reaches with its electrons kept, either over less than 0.2 eV or, if that minimum is no hop away, by a way no higher than its lowest hop. Values are for the settled form unless they say otherwise. A vacancy lies at that O site of the perfect film which is left over when all O are matched to those by the least movement, so it can move while trapped electrons stay on some of the same metals. An ionised one often settles at another site, and its main level then includes that move. Annealing, which wasn't done, would let an ionised one find lower sites and the glass close up further about it, and so raise its levels. Where no other start held two electrons, some moved metals or an O by 1 to 3 Å to make room for them, and how fast such a form arises is unknown. A hop moves an O or H by over 1.5 Å to another site, or changes what an H is bonded to. It keeps any trapped electrons at every minimum and saddle on its way, and in r²SCAN has a barrier back of at least 0.15 eV. Its barrier is r²SCAN's highest saddle over the start, with no zero-point energy or correction for images. Where it has several, those within 0.1 eV of that one were tested too, and some lower ones, as where its prefactor is large. Its rate adds the waiting time over any of them that lengthens the wait by a quarter or more in some method. An untested one may still be the slowest. A rate is along that one way, and counts no time in any minimum but the start. A hop's end may fall further. A single hop may be undone, so these aren't the activation energies of diffusion. Climbing-image nudged elastic bands (NEBs) ran towards the likeliest neighbouring minima. A saddle was sought at each hump, and any that converged was relaxed down both sides, until saddles, or NEBs with no hump, joined the two ends, or a few rounds had run. The lowest hops found are given, with each sort of end in turn. Rates are from harmonic transition-state theory with quantum modes and no thermal expansion, times Skodje and Truhlar's tunnelling factor for a parabolic barrier. A prefactor is one saddle's rate divided by exp(−barrier/kT), so it includes the zero-point energy, which the barrier leaves out. Every method's rate has r²SCAN's prefactor, in which any other mode within 15 cm⁻¹ of zero counts as 15. The modes are the whole cell's, at the lower cutoff. Structures and charges are r²SCAN's. A metal counts as bonded to O and to H within 2.65 and 2.45 Å for In, 2.6 and 2.35 Å for Sn and 2.5 and 2.25 Å for Zn. A bond to O is broken or made if it passes that by 0.15 Å on both sides. Coordinates are in Å from the O, the vacant site, the H or the middle of two H.", "film's_making": "The film is modelled by 6 cubic and periodic cells of 150 atoms, with no surface and no hydrogen of their own. They're fully oxidised (In at +3, Sn at +4, Zn at +2), so no cation dopes them, and they have no carriers. A learned potential cooled each from a melt, at 30 K/ps from 1,900 to 700 K, at no pressure. Its cations began mixed at random, and cells so small can't show whether they would separate. 1 more of this film's cells was dropped for beginning to crystallise. r²SCAN relaxed the cells to zero pressure, though a cube keeps a shear stress, mostly of 1 to 2 GPa, and aged them: it put a vacancy (neutral, and +2) or a proton at each O, or a hydride beside each metal atom, relaxed, undid that and relaxed again, and kept forms that were over 0.04 eV lower with no O–O or metal–metal bond. A wider search can still find lower ones. A sputtered or ALD film isn't made so, and its structure may differ.", "known_errors": "A random sample of defects was repeated, across some tens of amorphous oxides of In or Sn with various other cations. At the same structures, 55 r²SCAN barriers differed in VASP by 0.04 eV (root mean square; 5% of their mean). Against the RPA at the same structures, 227 barriers differed by 14% of their mean in r²SCAN, 8% in HSE06, 7% in DD-PBE0 and 18% in HISS (root mean squares). On average r²SCAN's were 7% lower, and HISS's 7% higher. The following tests are of the same methods in amorphous In–Ga–Zn oxides, and not in this film. At 34 sites r²SCAN's search was repeated with twice the effort and another seed. Of their 50 lowest barriers, 37 stayed within 0.05 eV. The rest moved by a median of 24%, and three several-fold, mostly as the defect began in another form. At the full cutoff and with opposite finite differences, 12 hops' r²SCAN prefactors moved by 0.08 of a decade (root mean square; 20%), but the harmonic approximation itself wasn't tested. Converged again in cells eight times as large, in r²SCAN at the lower cutoff, 61 barriers moved by 0.10 eV (root mean square; 12% of their mean), and most where the defect rearranges the film widely. Nine more had saddles whose filled level lay over r²SCAN's conduction edge or within 0.3 eV of it, and at least four of those ionised. Even with their electrons kept at the defect, the nine fell by 25% on average (17% in HSE06 at those structures), and two by over 75%. ", "lab_check": "Nothing that this method gives for defects in this film has been checked against measurements. Against six measured amorphous oxides with Sn or Mg, HSE06's gaps were on average 31% too narrow, and HISS's and DD-PBE0's 12 and 15% off (root mean squares). What follows is of the same method in oxides of In, Ga and Zn alone. We found no measured barrier or rate that is known to be this defect's, so these values are unchecked. Models of films' anneals and transistors' drift that were built on like calculations have missed their tests against measurements.", "cell": {"atoms": "In20 Sn20 Zn20 O90", "side_Å": 12.32, "film's_density_g/cm³": 6.49}, "site": "cell 4, site 68 (In2Zn), an O that was chosen at random, apart from its cell's others", "charges": [{"charge": "+2", "start": {"vacant_O_site_in_the_perfect_film,_which_isn't_the_chosen_one": {"its_metals_(and_how_many_O_each_has)": "In at 2.01 Å (5 O), Sn at 2.03 Å (6 O), Sn at 2.10 Å (6 O)", "Bader_charge_e": -1.3, "electron's_potential_energy_over_the_mean_at_O_eV": 0.15}}, "search": "20 relaxations at neighbouring places, 45 NEBs and 46 saddles", "hops": [{"hop": "the vacancy moves", "saddles_on_the_way": 1, "film's_change": {"furthest_move": "O by 2.32 Å", "move_over_0.5_Å": "2 O and 2 Zn", "bonds_broken": "1 Sn–O and 2 Zn–O", "bonds_made": "1 Sn–O and 3 Zn–O"}, "saddle": {"its_unstable_mode_moves_most": "O", "moving_O's_metals": "Sn at 1.92 Å (5 O), In at 1.96 Å (4 O)", "atoms_within_3.5_Å_of_the_moving_O_xyz": "O 0.00 0.00 0.00; Sn -0.61 -0.51 -1.74; In 0.62 -0.75 1.71; O -1.20 1.51 -1.68; O 0.59 2.41 1.09; O 0.86 -2.00 -1.74; O -2.58 0.54 1.10; O -2.12 -1.72 -1.00; Zn 0.44 3.00 -0.71; O 1.96 -2.26 1.24; O 2.39 0.23 2.29; Sn -2.89 1.61 -0.53; Sn -2.90 -1.37 0.98; O -0.50 -0.73 3.36", "imaginary_wavenumber_cm⁻¹": 107}, "end": {"metals_about_the_emptied_site": "Sn2Zn"}, "end_over_the_start_eV": {"r²SCAN": 0.0, "HSE06": -0.19, "DD-PBE0": -0.2, "HISS": -0.41, "HSE06, relaxed": -0.18}, "barrier_eV": {"r²SCAN": 0.78, "HSE06": 0.5, "DD-PBE0": 0.49, "HISS": 0.2, "HSE06, relaxed": 0.53}, "barrier's_range_across_methods": {"eV": 0.58, "percent_of_their_mean": 115}, "repeats": [{"method": "Exact exchange with RPA correlation in our DFT code, on r²SCAN's orbitals, with a screening cutoff of 200 eV and at the same k-point and structures. The program warns of so coarse a mesh, but in one InGaZnO₄ cell a 2×2×2 one moved a level and two barriers by under 0.01 eV (about 1% of a barrier).", "barrier_eV": 0.55}], "zero-point_change_eV": 0.09, "rates": {"100 °C": {"prefactor_THz": 0.043, "log10_of_the_rate_per_second": {"r²SCAN": 0.1, "HSE06": 3.8, "DD-PBE0": 4.0, "HISS": 7.9, "HSE06, relaxed": 3.4}, "range_in_decades": 7.8}, "250 °C": {"prefactor_THz": 0.067, "log10_of_the_rate_per_second": {"r²SCAN": 3.3, "HSE06": 6.0, "DD-PBE0": 6.1, "HISS": 8.9, "HSE06, relaxed": 5.7}, "range_in_decades": 5.5}, "400 °C": {"prefactor_THz": 0.082, "log10_of_the_rate_per_second": {"r²SCAN": 5.1, "HSE06": 7.2, "DD-PBE0": 7.2, "HISS": 9.4, "HSE06, relaxed": 6.9}, "range_in_decades": 4.3}}}, {"hop": "the vacancy moves", "saddles_on_the_way": 1, "film's_change": {"furthest_move": "O by 2.53 Å", "move_over_0.5_Å": "3 O and 3 Zn", "bonds_broken": "1 In–O, 1 Sn–O and 3 Zn–O", "bonds_made": "1 Sn–O and 3 Zn–O"}, "saddle": {"its_unstable_mode_moves_most": "O", "moving_O's_metals": "Zn at 1.97 Å (5 O), Zn at 2.00 Å (4 O), In at 2.04 Å (6 O)", "atoms_within_3.5_Å_of_the_moving_O_xyz": "O 0.00 0.00 0.00; Zn 0.76 -1.45 -1.11; Zn -0.39 -1.18 1.57; In 0.27 1.99 0.32; O -0.24 -2.63 0.32; O -2.49 -1.10 0.59; O 0.69 -0.10 -2.82; O -0.44 1.77 2.27; Sn -2.83 0.70 -0.07; O -2.16 0.41 -2.09; O 0.93 2.26 -1.88; O -1.99 2.47 -0.18; O 0.78 -0.88 3.05; Sn -0.64 1.53 -2.89; In -2.09 -2.46 -1.00; O 2.24 2.32 1.03", "imaginary_wavenumber_cm⁻¹": 67}, "end": {"metals_about_the_emptied_site": "InSnZn"}, "end_over_the_start_eV": {"r²SCAN": 0.61, "HSE06": 0.57, "DD-PBE0": 0.57, "HISS": 0.53, "HSE06, relaxed": 0.52}, "barrier_eV": {"r²SCAN": 0.94, "HSE06": 0.82, "DD-PBE0": 0.82, "HISS": 0.69, "HSE06, relaxed": 0.83}, "barrier's_range_across_methods": {"eV": 0.25, "percent_of_their_mean": 30}, "zero-point_change_eV": 0.05, "rates": {"100 °C": {"prefactor_THz": 0.069, "log10_of_the_rate_per_second": {"r²SCAN": -1.9, "HSE06": -0.3, "DD-PBE0": -0.2, "HISS": 1.5, "HSE06, relaxed": -0.4}, "range_in_decades": 3.4}, "250 °C": {"prefactor_THz": 0.085, "log10_of_the_rate_per_second": {"r²SCAN": 1.8, "HSE06": 3.0, "DD-PBE0": 3.0, "HISS": 4.3, "HSE06, relaxed": 2.9}, "range_in_decades": 2.4}, "400 °C": {"prefactor_THz": 0.092, "log10_of_the_rate_per_second": {"r²SCAN": 3.9, "HSE06": 4.8, "DD-PBE0": 4.8, "HISS": 5.8, "HSE06, relaxed": 4.7}, "range_in_decades": 1.9}}}, {"hop": "the vacancy moves", "saddles_on_the_way": 4, "at_the_highest": "a rearrangement on the way", "film's_change": {"furthest_move": "O by 2.38 Å", "move_over_0.5_Å": "6 O and 1 In", "bonds_broken": "1 In–O, 2 Sn–O and 6 Zn–O", "bonds_made": "4 In–O, 3 Sn–O and 4 Zn–O"}, "saddle": {"its_unstable_mode_moves_most": "O", "moving_O's_metals": "Zn at 1.98 Å (4 O), In at 2.08 Å (5 O), Sn at 2.48 Å (6 O)", "atoms_within_3.5_Å_of_the_moving_O_xyz": "O 0.00 0.00 0.00; Zn 1.69 -0.77 0.67; In -0.18 -0.03 -2.07; Sn -1.37 1.82 0.96; O -1.44 0.28 2.28; O -2.81 -0.08 -0.29; Sn -2.24 -1.26 1.23; O 1.02 2.18 -2.08; O 0.25 3.11 0.73; Zn 1.84 2.66 -0.43; O 1.68 -1.05 2.62; O -1.70 -1.54 -2.39; O 2.59 1.78 1.13; O 1.78 -0.30 -2.97; O -2.10 2.67 -0.73", "imaginary_wavenumber_cm⁻¹": 73}, "end": {"metals_about_the_emptied_site": "InSnZn"}, "end_over_the_start_eV": {"r²SCAN": 0.48, "HSE06": 0.46, "DD-PBE0": 0.46, "HISS": 0.37}, "barrier_eV": {"r²SCAN": 1.27, "HSE06": 1.35, "DD-PBE0": 1.36, "HISS": 1.45, "HSE06, relaxed": 1.36}, "barrier's_range_across_methods": {"eV": 0.18, "percent_of_their_mean": 13}, "zero-point_change_eV": 0.02, "other_saddles_that_slow_it": [{"over_r²SCAN's_highest_eV": {"r²SCAN": -0.1, "HSE06": -0.07, "DD-PBE0": -0.08, "HISS": -0.06}, "imaginary_wavenumber_cm⁻¹": 112, "zero-point_change_eV": 0.01, "prefactor_THz": {"100 °C": 0.29, "250 °C": 0.29, "400 °C": 0.29}}], "rates": {"100 °C": {"prefactor_THz": 0.52, "log10_of_the_rate_per_second": {"r²SCAN": -5.5, "HSE06": -6.6, "DD-PBE0": -6.8, "HISS": -8.0, "HSE06, relaxed": -6.8}, "range_in_decades": 2.5}, "250 °C": {"prefactor_THz": 0.57, "log10_of_the_rate_per_second": {"r²SCAN": -0.6, "HSE06": -1.4, "DD-PBE0": -1.5, "HISS": -2.4, "HSE06, relaxed": -1.5}, "range_in_decades": 1.8}, "400 °C": {"prefactor_THz": 0.59, "log10_of_the_rate_per_second": {"r²SCAN": 2.1, "HSE06": 1.4, "DD-PBE0": 1.4, "HISS": 0.7, "HSE06, relaxed": 1.4}, "range_in_decades": 1.4}}, "notes": ["At the end, relaxing in HSE06 led to another structure, with a move of 1.0 Å, so that has no value.", "Its rates count the other saddle given too, while the barrier and the prefactor beside them are those of r²SCAN's highest alone. A height over it is from single points at both saddles, as the search left them, with spin tested only at a narrow gap. Relaxed HSE06 takes HSE06's."]}]}, {"charge": "0", "start": {"vacant_O_site_in_the_perfect_film": {"its_metals_(and_how_many_O_each_has)": "Zn at 1.93 Å (4 O), In at 2.03 Å (6 O), In at 2.04 Å (5 O)", "Bader_charge_e": -1.3, "electron's_potential_energy_over_the_mean_at_O_eV": 0.69}, "trapped_electrons": {"of_the_highest_filled_level": "In with 3 O has 25% (and gains 0.75 e), In with 5 O has 13% (and gains 0.37 e)", "closest_of_those_metals": "In–In at 3.10 Å, against 3.79 in the perfect film"}}, "search": "14 relaxations at neighbouring places, 14 NEBs and 18 saddles", "ionising": "It can give electrons to the conduction band. In r²SCAN the lowest such way found has its top 0.60 eV over the start. That is only an upper bound, and has no rate, since the band lies well over its true edge at this k-point. That way is lower than any hop that was found at this charge, so in r²SCAN it would probably ionise first.", "hops": [{"hop": "the vacancy moves", "saddles_on_the_way": 2, "film's_change": {"furthest_move": "O by 3.33 Å", "move_over_0.5_Å": "2 O, 2 In and 1 Zn", "bonds_broken": "2 In–O, 1 Sn–O and 2 Zn–O", "bonds_made": "2 In–O and 2 Zn–O"}, "saddle": {"its_unstable_mode_moves_most": "O", "moving_O's_metals": "Zn at 1.95 Å (4 O), In at 2.03 Å (5 O), In at 2.08 Å (5 O)", "atoms_within_3.5_Å_of_the_moving_O_xyz": "O 0.00 0.00 0.00; Zn 0.97 -1.68 0.26; In -1.83 -0.11 -0.87; In 1.22 1.43 0.89; O 2.47 -0.28 0.80; O -0.41 -2.08 1.54; O 1.69 1.97 -1.11; O -1.63 1.93 -1.30; O -2.66 -0.32 1.08; Sn -1.30 -0.76 2.77; In 1.38 -1.51 -2.45; Zn -1.62 3.02 0.60", "imaginary_wavenumber_cm⁻¹": 160}, "end": {"trapped_electrons": {"of_the_highest_filled_level": "In with 4 O has 21% (and gains 0.69 e), Sn with 5 O has 10% (and gains 0.40 e)", "closest_of_those_metals": "In–Sn at 3.09 Å, against 3.68 in the perfect film"}, "metals_about_the_emptied_site": "In2SnZn"}, "end_over_the_start_eV": {"r²SCAN": 0.16, "HSE06": 0.1, "DD-PBE0": 0.1, "HISS": 0.06, "HSE06, relaxed": 0.1}, "barrier_eV": {"r²SCAN": 2.26, "HSE06": 2.43, "DD-PBE0": 2.51, "HISS": 2.8}, "barrier's_range_across_methods": {"eV": 0.54, "percent_of_their_mean": 22}, "zero-point_change_eV": -0.06, "rates": {"100 °C": {"prefactor_THz": 3400.0, "log10_of_the_rate_per_second": {"DD-PBE0": -18.4}}, "250 °C": {"prefactor_THz": 3100.0, "log10_of_the_rate_per_second": {"DD-PBE0": -8.7}}, "400 °C": {"prefactor_THz": 3000.0, "log10_of_the_rate_per_second": {"DD-PBE0": -3.3}}}, "notes": ["At the saddle, in r²SCAN, HSE06, HISS and relaxed HSE06, the highest filled level lies over the conduction edge or within 0.3 eV of it, so in a larger cell the band may take its electrons.", "At the saddle, relaxing in HSE06 led to another structure, with a move of 0.6 Å, so that has no value.", "Its prefactor is unusually large, as the modes are much softer at the saddle. The harmonic rate may be too high, or another of its saddles may limit it."]}], "notes": ["The search went on past any minimum in which its electrons stayed on the same two metals, or in the same lone pair of a Sn, Sb or Ge, and counted that as its own site."]}], "note_on_the_runs": "A run of rough relaxations has up to four, with the time of all and the steps of the longest.", "run_times": ["rough r²SCAN relaxations of a search, in our DFT code, 11 runs (149 atoms): 108 to 777 s each on 4 vCPUs (AMD EPYC, Intel Xeon).", "rough r²SCAN bands, with their saddles and descents, in our DFT code, 59 runs (149 atoms): 132 to 7,673 s each on 4 vCPUs (AMD EPYC, Intel Xeon).", "r²SCAN saddle search and single point, in our DFT code, 5 runs (149 atoms): 212 to 301 s each on 8 vCPUs (AMD EPYC, Intel Xeon).", "single points in HSE06, DD-PBE0, HISS, with the search for lower states, in our DFT code, 7 runs (149 atoms): 636 to 2,009 s each on 16 vCPUs (AMD EPYC, Intel Xeon).", "HSE06 saddle search and single point, in our DFT code, 4 runs (149 atoms): 660 to 1,280 s each on 16 vCPUs (AMD EPYC).", "r²SCAN relaxation and single point, in our DFT code, 4 runs (149 atoms): 137 to 194 s each on 8 vCPUs (AMD EPYC).", "HSE06 relaxation and single point, in our DFT code, 4 runs (149 atoms): 421 to 465 s each on 16 vCPUs (AMD EPYC, Intel Xeon).", "the whole cell's rough r²SCAN force constants, by finite differences, in our DFT code, 7 runs (149 atoms): 140 to 199 s each on one H100.", "single point with r²SCAN, then the RPA, in our DFT code, 3 runs (149 atoms): 68 to 71 s each on one H100.", "single points in HSE06, DD-PBE0, HISS, with the search for lower states, in our DFT code (149 atoms): 2,355 s on 32 vCPUs (AMD EPYC).", "single points in r²SCAN, HSE06, DD-PBE0, HISS, with the search for lower states, in our DFT code, 2 runs (149 atoms): 42 to 43 s each on one H100."]}